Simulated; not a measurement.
{"material": "P2₁/m Nb₂Se₃(10-1) on Ia-3d Gd₃Ga₅O₁₂(110)", "family": "metals on semiconductors and insulators", "design": {"substrate": "Gd3Ga5O12", "film": "Nb2Se3", "fit": 1}, "method": "One abrupt interface between two stoichiometric slabs in vacuum, at 0 K, with the film strained to the substrate. Indices are on the axes of each space group's standard setting. Each crystal was relaxed beforehand in r²SCAN+rVV10 in VASP. The learned potential PET-MAD ranked its faces and endings, and with D3 chose the arrangement, and but for magnetic metals and some other magnets set the film's thinning and inner displacements and each slab's far face, which DFT holds as they are. r²SCAN+rVV10 in our DFT code (PAW, 480 eV, dipole correction) relaxed up to 6 Å on each side of the interface, and the same atoms of each slab alone, for up to three pairs of endings. The values are those of the pair with the highest work of separation less the cost of its two cuts, which is the potential's less what the bare slabs gain in DFT. Band edges are those of the unstrained bulk crystals in HSE06, plus any spin–orbit shift from r²SCAN in VASP, lined up by the atoms' potentials in each slab's middle, and followed to the interface along any field there.", "check_against_measurements": {"summary": "The barriers were compared with published measurements on 249 pairs, whatever face was measured and with a pair's two barriers related by its measured gap, and were 0.45 eV off for electrons and 0.53 for holes (root mean square), with the largest misses on wide gaps. Their differences between two substrates under one metal beat predicting none, though for electrons only narrowly without the gaps of over 5 eV, but those between two metals on one substrate didn't: they were 0.44 eV off against 0.38, though 70% of those measured at 0.2 eV or more had the right sign. The works were compared with those of 62 pairs, mostly from liquid drops on ceramics or glass and then raised by 28% (the median by which the solid metals' calculated surface energies exceed their liquids' measured surface tensions), and were 0.76 J/m² too high on average, most of all on nitrides, SiC and diamond, and their differences were worse than predicting none (1.04 against 0.54 J/m²). The dipole is unchecked. Where two metals' barriers were calculated to differ by 0.65 eV or more, the measured difference was typically a third of that, so a ranking of metals is the calculation's, and may not hold in real contacts. The 25 electron barriers that were calculated at 0.6 eV or less, with 1.5 eV or more for holes, were 0.5 eV too low on average. About a fifth of the library was added after this comparison: most of its magnets, ordered alloys and semimetals, every crystal of over 24 atoms, and those with Pr, Nd or a noble gas. Eleven electron barriers with those metals, seven of them Cr's, were then 0.77 eV off, or 0.43 without Cr on BN, which was 2.2 eV too low. Three more were stopped unfinished.", "properties": {"electron barrier": {"bar": "missed, with an error in a change of substrate of 0.63 eV, against a bar of 0.40 and 1.31 for predicting no change", "least_change_taken_as_resolved": "0.65 eV"}, "hole barrier": {"bar": "missed, with an error in a change of substrate of 0.80 eV, against a bar of 0.40 and 1.71 for predicting no change", "least_change_taken_as_resolved": "0.8 eV"}}, "failed": {"a barrier's change between two metals on one substrate": "an error of 0.44 eV, against a bar of 0.40 and 0.38 for predicting no change", "work of separation": "an error in a change of 1.04 J/m², against a bar of 0.45 and 0.54 for predicting no change"}}, "known_limit": "Against measurements of liquid metals on crystals with a gap, this method's works of separation did worse than predicting no change. They are those of ideal, clean faces, and can be many times the measured ones, above all on diamond, SiC and nitrides. Where our DFT code holds a lanthanide's 4f shell in the core, it uses pslibrary's PAW files with an added f projector. That projector was set by agreement with VASP, so a repeat in VASP isn't wholly independent.", "warnings": ["The 4f electrons of Gd are held in the core, as for a trivalent atom, by pslibrary's PAW files with an added f projector that was set by agreement with VASP.", "Only those faces of Gd₃Ga₅O₁₂ that have small cells were tried, so it may have one of lower energy.", "Nothing tests how far the two crystals would react in time, or whether this interface could be grown. Other faces, endings or oxygen contents can give very different values."], "caution": "Some of these results are doubtful; see the notes after them.", "substrate": {"formula": "Gd3Ga5O12", "space_group": "Ia-3d", "lattice_lengths_A": [12.321, 12.321, 12.321], "face": "(110)", "cells_in_the_ending": 1, "outer_planes_before_relaxing": "O, GdGa at 0.4 Å, O₃ at 0.9 Å, Gd₂Ga₂O₄ at 1.6 Å (the cut goes through a plane of O₄, and leaves it partly filled, with O)", "on_the_relaxed_bare_face": "each element's outermost atom lies at a depth of 0.0 Å for O, 0.7 Å for Gd and 0.7 Å for Ga", "hse06_gap_eV": 5.2, "r2scan_rvv10_gap_without_spin_orbit_coupling_eV": 4.09, "spin_orbit_coupling_included": true, "bare_ionisation_energy_eV": 6.67, "bare_electron_affinity_eV": 1.47}, "film": {"formula": "Nb2Se3", "space_group": "P2_1/m", "lattice_lengths_A": [6.554, 3.453, 9.237], "face": "(10-1)", "cells_in_the_ending": 1, "outer_planes_before_relaxing": "Se₂, NbSe at 0.6 Å, Nb₂ at 1.8 Å, NbSe at 3.1 Å", "on_the_relaxed_bare_face": "each element's outermost atom lies at a depth of 0.0 Å for Se and 0.9 Å for Nb", "note": "The lattice lengths are the unstrained crystal's, and the bare levels the strained film's.", "bare_work_function_eV": 4.91}, "fit": "3 cells of Nb₂Se₃(10-1) on 1 of Gd₃Ga₅O₁₂(110), with [010] along [1-1-1], in 107.3 Å² and 260 atoms; the film is strained by +3.0% and +1.0% in the plane and −1.1% along its normal", "values": {"electron_barrier_eV": 2.09, "hole_barrier_eV": 3.11, "work_of_separation_J_per_m2": 0.86, "shortest_distance_across_A": 1.84, "interface_dipole_eV": 1.35}, "standard_errors": {}, "definitions": {"electron_barrier_eV": "The substrate's conduction edge less the Fermi level.", "hole_barrier_eV": "The Fermi level less the substrate's valence edge.", "work_of_separation_J_per_m2": "The energy to part the interface into two relaxed slabs, with the film still strained.", "shortest_distance_across_A": "The shortest distance between an atom of the substrate and one of the film.", "interface_dipole_eV": "How far joining raises the film's levels against the substrate's, from where a common vacuum level puts them."}, "search": ["the learned potential PET-MAD, with D3's dispersion, relaxed 32 placings, and has a work of separation of 0.88 J/m² for this one", "Gd₃Ga₅O₁₂ ends, before relaxing and in one cell of its face, in O, GdGa at 0.4 Å, O₃ at 0.9 Å, Gd₂Ga₂O₄ at 1.6 Å (the cut goes through a plane of O₄, and leaves it partly filled, with O)", "Nb₂Se₃ ends, before relaxing and in one cell of its face, in Se₂, NbSe at 0.6 Å, Nb₂ at 1.8 Å, NbSe at 3.1 Å", "the potential has no spin, and was given Y in place of Gd"], "other_endings": [], "bonding": "shortest distance across 1.84 Å (Nb–O, the film's atom first); contacts within 1.17 times their covalent radii and 0.7 Å of both atoms' shortest: Nb–O 1.9 per nm² at 1.84–1.98 Å, Se–Ga 2.8 per nm² at 2.55–2.74 Å, Se–Gd 5.6 per nm² at 2.81–3.62 Å", "structure": {"cell_A": [[10.67, 0.0, 0.0], [-3.557, 10.06, 0.0], [0.0, 0.0, 46.08]], "symbols": "O Gd Ga O O O Gd Gd Ga Ga O O O O O O O O Ga Ga Ga Ga O O O O O O O O Gd Gd Ga Ga O O O O Gd Gd Ga Ga O O O O Gd Gd Ga Ga O O O O O O O O Ga Ga Ga Ga O O O O O O O O Gd Gd Ga Ga O O O O Gd Gd Ga Ga O O O O Gd Gd Ga Ga O O O O O O O O Ga Ga Ga Ga O O O O O O O O Gd Gd Ga Ga O O O O Gd Gd Ga Ga O O O O Gd Gd Ga Ga O O O O O O O O Ga Ga Ga Ga O O O O O O O O Gd Gd Ga Ga O O O O Gd Gd Ga Ga O O O O Gd Gd Ga Ga O O O O O O O O Ga Ga Ga Ga O O O O O O O O Gd Gd Ga Ga O O O Gd Ga O Se Se Se Nb Nb Nb Nb Se Se Se Se Se Se Nb Nb Nb Nb Se Se Se Se Se Se Nb Nb Nb Nb Se Se Se Se Se Se Nb Nb Nb Nb Se Se Se Se Se Se Nb Nb Nb Nb Se Se Se Se Se Se Nb Nb Nb Nb Se Se Se", "substrate_atoms": 200, "positions_from_the_learned_potential_A": [[2.56, 2.53, 6.57], [6.32, 5.04, 7.27], [4.1, 2.23, 7.28], [5.38, 1.04, 7.38], [2.32, 5.17, 7.64], [-0.43, 5.06, 7.57], [0.99, 3.29, 7.86], [0.98, 6.77, 8.11], [4.29, 8.15, 8.25], [8.16, 1.79, 8.19], [9.82, 1.32, 7.84], [2.63, 8.53, 7.92], [7.59, 6.22, 8.33], [4.85, 3.75, 8.2], [4.89, 6.44, 8.24], [7.63, 3.52, 8.19], [0.24, 8.87, 8.81], [1.49, 1.21, 8.93], [-0.01, 0.18, 9.2], [-1.66, 5.09, 9.01], [3.52, 5.0, 9.06], [1.76, 10.02, 8.93], [7.11, 1.03, 9.44], [5.54, 8.97, 9.24], [2.28, 3.66, 9.83], [-0.49, 6.43, 9.89], [-0.56, 3.7, 9.9], [2.34, 6.36, 9.96], [-2.67, 8.69, 10.1], [4.42, 1.46, 10.1], [6.35, 6.92, 10.14], [6.22, 3.09, 10.18], [2.61, 1.88, 10.18], [-0.85, 8.24, 10.11], [4.83, 4.97, 10.56], [7.64, 5.02, 10.62], [2.27, 9.33, 10.85], [10.12, 0.77, 10.93], [0.89, 5.03, 11.25], [7.97, 0.0, 11.34], [2.67, 7.58, 11.28], [9.74, 2.55, 11.27], [4.48, 7.76, 11.62], [7.96, 2.33, 11.67], [-0.49, 8.73, 11.88], [2.25, 1.33, 11.91], [4.44, 0.62, 12.3], [-2.65, 9.42, 12.35], [8.01, 5.63, 12.31], [4.44, 4.42, 12.3], [5.45, 2.86, 12.34], [7.01, 7.2, 12.33], [0.12, 3.26, 12.6], [1.66, 6.8, 12.6], [-0.87, 5.91, 12.69], [2.65, 4.15, 12.69], [5.8, 9.47, 13.18], [6.64, 0.59, 13.18], [7.11, 2.51, 13.42], [1.78, 2.51, 13.42], [5.34, 7.54, 13.42], [0.0, 7.54, 13.42], [4.87, 5.62, 13.65], [7.58, 4.44, 13.65], [0.87, 9.18, 14.14], [0.91, 0.88, 14.14], [3.43, 1.77, 14.24], [-1.66, 8.29, 14.24], [8.77, 2.18, 14.47], [3.68, 7.88, 14.47], [-0.89, 4.4, 14.5], [2.67, 5.66, 14.5], [2.67, 9.43, 14.5], [9.78, 0.63, 14.5], [0.47, 6.38, 14.96], [1.31, 3.68, 14.96], [6.21, 7.36, 15.2], [6.24, 2.7, 15.2], [2.67, 0.0, 15.59], [6.22, 5.03, 15.59], [-2.67, 7.54, 15.59], [4.45, 2.51, 15.59], [8.42, 5.79, 15.99], [4.03, 4.27, 15.99], [9.42, 0.05, 16.22], [3.03, 10.01, 16.22], [4.45, 8.17, 16.68], [8.0, 1.89, 16.68], [0.89, 3.14, 16.68], [0.89, 6.92, 16.68], [2.69, 6.48, 16.72], [-0.91, 3.58, 16.72], [4.08, 1.31, 16.95], [-2.3, 8.75, 16.95], [1.25, 1.37, 17.04], [0.52, 8.69, 17.04], [7.24, 3.95, 17.54], [5.21, 6.11, 17.54], [3.56, 5.03, 17.77], [5.34, 0.0, 17.77], [0.0, 0.0, 17.77], [-1.78, 5.03, 17.77], [-0.12, 6.11, 18.01], [1.9, 3.95, 18.01], [5.86, 8.69, 18.5], [6.59, 1.37, 18.5], [3.03, 8.75, 18.59], [9.42, 1.31, 18.59], [4.43, 3.58, 18.83], [8.02, 6.48, 18.83], [2.67, 1.89, 18.86], [-0.89, 8.17, 18.86], [6.22, 6.92, 18.86], [6.22, 3.14, 18.86], [-2.3, 10.01, 19.32], [4.08, 0.05, 19.32], [-1.31, 4.27, 19.55], [3.09, 5.79, 19.55], [8.0, 0.0, 19.95], [0.89, 5.03, 19.95], [-0.89, 2.51, 19.95], [2.67, 7.54, 19.95], [0.91, 2.7, 20.35], [0.87, 7.36, 20.35], [6.64, 3.68, 20.58], [5.8, 6.38, 20.58], [8.0, 5.66, 21.04], [4.45, 4.4, 21.04], [4.45, 0.63, 21.04], [-2.67, 9.43, 21.04], [-1.66, 7.88, 21.07], [3.43, 2.18, 21.07], [3.68, 8.29, 21.31], [8.77, 1.77, 21.31], [6.24, 0.88, 21.4], [6.21, 9.18, 21.4], [2.25, 4.44, 21.89], [-0.47, 5.62, 21.89], [0.0, 7.54, 22.13], [5.34, 7.54, 22.13], [1.78, 2.51, 22.13], [7.11, 2.51, 22.13], [1.31, 0.59, 22.36], [0.47, 9.47, 22.36], [7.98, 4.15, 22.85], [4.46, 5.91, 22.85], [6.99, 6.8, 22.95], [5.46, 3.26, 22.95], [1.66, 7.23, 23.18], [0.11, 2.8, 23.18], [2.71, 9.42, 23.17], [9.75, 0.6, 23.24], [-0.87, 4.36, 23.17], [2.66, 5.69, 23.15], [7.59, 1.38, 23.67], [4.78, 8.6, 23.78], [2.61, 2.33, 23.89], [-0.86, 7.8, 23.9], [6.28, 5.02, 24.27], [2.64, 0.01, 24.21], [4.38, 2.6, 24.26], [-2.64, 7.55, 24.28], [4.76, 0.84, 24.52], [-3.09, 9.31, 24.69], [2.29, 5.02, 24.82], [-0.44, 4.97, 24.83], [0.95, 3.2, 25.38], [1.04, 6.98, 25.44], [4.2, 7.92, 25.56], [7.99, 1.96, 25.37], [9.75, 1.41, 25.41], [2.55, 8.82, 25.32], [7.78, 6.28, 25.62], [4.83, 3.75, 25.65], [5.12, 6.28, 25.71], [7.61, 3.71, 25.89], [0.15, 9.08, 26.36], [1.67, 1.14, 26.28], [0.08, 0.01, 26.48], [-1.55, 5.1, 26.39], [3.52, 5.09, 26.31], [5.18, 0.19, 26.22], [6.85, 1.04, 26.57], [5.33, 8.78, 26.82], [2.51, 3.67, 27.16], [-0.44, 6.52, 26.98], [-0.42, 3.76, 27.12], [2.87, 6.76, 26.75], [-2.64, 8.6, 27.41], [4.5, 1.52, 27.44], [6.51, 6.91, 27.39], [6.07, 3.18, 27.55], [2.74, 1.91, 27.56], [-0.9, 8.16, 27.57], [5.47, 5.22, 28.54], [8.22, 5.5, 28.43], [10.02, 0.8, 28.06], [7.93, 0.08, 28.24], [9.62, 2.57, 28.24], [7.86, 2.37, 28.48], [-1.82, 9.89, 39.37], [7.07, 6.55, 39.51], [8.85, 3.51, 39.05], [7.07, 1.7, 38.58], [7.08, 8.46, 37.84], [-1.82, 6.01, 37.71], [8.85, 2.73, 36.54], [7.07, 0.86, 36.24], [-1.82, 7.94, 36.09], [7.08, 4.75, 35.93], [8.87, 2.67, 33.65], [7.06, 9.51, 33.26], [-1.79, 6.41, 32.91], [7.03, 4.67, 33.06], [6.82, 1.24, 32.09], [-1.73, 9.07, 31.62], [8.41, 5.65, 30.26], [7.01, 3.6, 30.79], [8.91, 0.79, 30.76], [6.88, 7.79, 30.21], [5.3, 9.89, 39.37], [3.52, 6.55, 39.51], [5.29, 3.51, 39.05], [3.51, 1.7, 38.58], [3.52, 8.46, 37.84], [5.3, 6.01, 37.71], [5.3, 2.73, 36.54], [3.52, 0.86, 36.24], [5.3, 7.94, 36.09], [3.52, 4.75, 35.93], [5.24, 2.68, 33.69], [3.36, 9.37, 33.69], [5.18, 6.38, 33.12], [3.28, 4.61, 32.96], [3.37, 1.47, 31.88], [4.84, 8.66, 31.83], [5.47, 5.59, 30.53], [3.46, 3.85, 30.51], [5.28, 0.77, 30.12], [3.44, 7.56, 29.93], [1.74, 9.89, 39.37], [-0.04, 6.55, 39.51], [1.74, 3.51, 39.05], [-0.04, 1.7, 38.58], [-0.04, 8.46, 37.84], [1.74, 6.01, 37.71], [1.74, 2.73, 36.54], [-0.04, 0.86, 36.24], [1.74, 7.94, 36.09], [-0.04, 4.75, 35.93], [1.8, 2.61, 33.82], [-0.02, 9.46, 33.39], [1.68, 6.55, 33.21], [0.13, 4.55, 32.97], [0.4, 1.61, 31.93], [1.87, 8.83, 31.67], [1.67, 5.64, 30.84], [-0.16, 3.87, 30.42], [1.83, 0.91, 29.89], [-0.18, 7.61, 29.96]], "relaxed_positions_A": [[2.56, 2.53, 6.57], [6.32, 5.04, 7.27], [4.1, 2.23, 7.28], [5.38, 1.04, 7.38], [2.32, 5.17, 7.64], [-0.43, 5.06, 7.57], [0.99, 3.29, 7.86], [0.98, 6.77, 8.11], [4.29, 8.15, 8.25], [8.16, 1.79, 8.19], [9.82, 1.32, 7.84], [2.63, 8.53, 7.92], [7.59, 6.22, 8.33], [4.85, 3.75, 8.2], [4.89, 6.44, 8.24], [7.63, 3.52, 8.19], [0.24, 8.87, 8.81], [1.49, 1.21, 8.93], [-0.01, 0.18, 9.2], [-1.66, 5.09, 9.01], [3.52, 5.0, 9.06], [1.76, 10.02, 8.93], [7.11, 1.03, 9.44], [5.54, 8.97, 9.24], [2.28, 3.66, 9.83], [-0.49, 6.43, 9.89], [-0.56, 3.7, 9.9], [2.34, 6.36, 9.96], [-2.67, 8.69, 10.1], [4.42, 1.46, 10.1], [6.35, 6.92, 10.14], [6.22, 3.09, 10.18], [2.61, 1.88, 10.18], [-0.85, 8.24, 10.11], [4.83, 4.97, 10.56], [7.64, 5.02, 10.62], [2.27, 9.33, 10.85], [10.12, 0.77, 10.93], [0.89, 5.03, 11.25], [7.97, 0.0, 11.34], [2.67, 7.58, 11.28], [9.74, 2.55, 11.27], [4.48, 7.76, 11.62], [7.96, 2.33, 11.67], [-0.49, 8.73, 11.88], [2.25, 1.33, 11.91], [4.44, 0.62, 12.3], [-2.65, 9.42, 12.35], [8.01, 5.63, 12.31], [4.44, 4.42, 12.3], [5.45, 2.86, 12.34], [7.01, 7.2, 12.33], [0.12, 3.26, 12.6], [1.66, 6.8, 12.6], [-0.87, 5.91, 12.69], [2.65, 4.15, 12.69], [5.8, 9.47, 13.18], [6.64, 0.59, 13.18], [7.11, 2.51, 13.42], [1.78, 2.51, 13.42], [5.34, 7.54, 13.42], [0.0, 7.54, 13.42], [4.87, 5.62, 13.65], [7.58, 4.44, 13.65], [0.87, 9.18, 14.14], [0.91, 0.88, 14.14], [3.43, 1.77, 14.24], [-1.66, 8.29, 14.24], [8.77, 2.18, 14.47], [3.68, 7.88, 14.47], [-0.89, 4.4, 14.5], [2.67, 5.66, 14.5], [2.67, 9.43, 14.5], [9.78, 0.63, 14.5], [0.47, 6.38, 14.96], [1.31, 3.68, 14.96], [6.21, 7.36, 15.2], [6.24, 2.7, 15.2], [2.67, 0.0, 15.59], [6.22, 5.03, 15.59], [-2.67, 7.54, 15.59], [4.45, 2.51, 15.59], [8.42, 5.79, 15.99], [4.03, 4.27, 15.99], [9.42, 0.05, 16.22], [3.03, 10.01, 16.22], [4.45, 8.17, 16.68], [8.0, 1.89, 16.68], [0.89, 3.14, 16.68], [0.89, 6.92, 16.68], [2.69, 6.48, 16.72], [-0.91, 3.58, 16.72], [4.08, 1.31, 16.95], [-2.3, 8.75, 16.95], [1.25, 1.37, 17.04], [0.52, 8.69, 17.04], [7.24, 3.95, 17.54], [5.21, 6.11, 17.54], [3.56, 5.03, 17.77], [5.34, 0.0, 17.77], [0.0, 0.0, 17.77], [-1.78, 5.03, 17.77], [-0.12, 6.11, 18.01], [1.9, 3.95, 18.01], [5.86, 8.69, 18.5], [6.59, 1.37, 18.5], [3.03, 8.75, 18.59], [9.42, 1.31, 18.59], [4.43, 3.58, 18.83], [8.02, 6.48, 18.83], [2.67, 1.89, 18.86], [-0.89, 8.17, 18.86], [6.22, 6.92, 18.86], [6.22, 3.14, 18.86], [-2.3, 10.01, 19.32], [4.08, 0.05, 19.32], [-1.31, 4.27, 19.55], [3.09, 5.79, 19.55], [8.0, 0.0, 19.95], [0.89, 5.03, 19.95], [-0.89, 2.51, 19.95], [2.67, 7.54, 19.95], [0.91, 2.7, 20.35], [0.87, 7.36, 20.35], [6.64, 3.68, 20.58], [5.8, 6.38, 20.58], [8.0, 5.66, 21.04], [4.45, 4.4, 21.04], [4.45, 0.63, 21.04], [-2.67, 9.43, 21.04], [-1.66, 7.88, 21.07], [3.43, 2.18, 21.07], [3.68, 8.29, 21.31], [8.77, 1.77, 21.31], [6.24, 0.88, 21.4], [6.21, 9.18, 21.4], [2.25, 4.44, 21.89], [-0.47, 5.62, 21.89], [0.0, 7.54, 22.13], [5.34, 7.54, 22.13], [1.78, 2.51, 22.13], [7.11, 2.51, 22.13], [1.31, 0.59, 22.36], [0.47, 9.47, 22.36], [7.98, 4.15, 22.85], [4.46, 5.91, 22.85], [6.99, 6.8, 22.95], [5.46, 3.26, 22.95], [1.67, 7.23, 23.18], [0.11, 2.81, 23.18], [2.71, 9.42, 23.19], [9.75, 0.6, 23.26], [-0.87, 4.37, 23.18], [2.66, 5.69, 23.16], [7.58, 1.41, 23.7], [4.8, 8.59, 23.79], [2.61, 2.34, 23.89], [-0.87, 7.79, 23.9], [6.29, 5.01, 24.28], [2.64, 0.01, 24.24], [4.38, 2.61, 24.27], [-2.64, 7.55, 24.28], [4.78, 0.85, 24.56], [-3.1, 9.3, 24.73], [2.31, 5.02, 24.84], [-0.45, 4.98, 24.84], [0.95, 3.2, 25.41], [1.03, 6.98, 25.47], [4.21, 7.93, 25.58], [7.99, 1.97, 25.41], [9.75, 1.43, 25.44], [2.57, 8.83, 25.37], [7.79, 6.29, 25.63], [4.82, 3.73, 25.67], [5.11, 6.28, 25.74], [7.61, 3.72, 25.94], [0.15, 9.08, 26.38], [1.67, 1.14, 26.32], [0.07, 0.02, 26.52], [-1.55, 5.09, 26.41], [3.53, 5.09, 26.34], [5.18, 0.2, 26.25], [6.84, 1.07, 26.6], [5.36, 8.82, 26.82], [2.53, 3.68, 27.21], [-0.48, 6.53, 27.01], [-0.43, 3.76, 27.16], [2.88, 6.76, 26.79], [-2.63, 8.62, 27.45], [4.49, 1.5, 27.5], [6.53, 6.92, 27.4], [6.05, 3.18, 27.63], [2.74, 1.91, 27.61], [-0.89, 8.18, 27.62], [5.43, 5.26, 28.6], [8.2, 5.47, 28.47], [10.03, 0.82, 28.1], [7.93, 0.08, 28.29], [9.65, 2.6, 28.34], [7.87, 2.38, 28.55], [-1.86, 9.86, 39.49], [7.03, 6.52, 39.63], [8.81, 3.48, 39.17], [7.03, 1.67, 38.71], [7.03, 8.44, 37.97], [-1.86, 5.98, 37.84], [8.81, 2.7, 36.66], [7.03, 0.83, 36.37], [-1.86, 7.91, 36.21], [7.04, 4.72, 36.05], [8.85, 2.66, 33.78], [7.05, 9.47, 33.38], [-1.81, 6.41, 32.97], [7.07, 4.64, 33.18], [6.8, 1.25, 32.17], [-1.73, 9.03, 31.7], [8.37, 5.67, 30.3], [7.0, 3.62, 30.9], [8.87, 0.78, 30.83], [6.87, 7.82, 30.25], [5.26, 9.86, 39.49], [3.48, 6.52, 39.63], [5.25, 3.48, 39.17], [3.47, 1.67, 38.71], [3.48, 8.44, 37.97], [5.26, 5.98, 37.84], [5.26, 2.7, 36.66], [3.48, 0.83, 36.37], [5.26, 7.91, 36.21], [3.48, 4.72, 36.05], [5.21, 2.68, 33.79], [3.3, 9.38, 33.76], [5.14, 6.33, 33.17], [3.18, 4.57, 33.06], [3.3, 1.48, 32.03], [4.81, 8.64, 31.9], [5.49, 5.62, 30.54], [3.51, 3.82, 30.63], [5.27, 0.77, 30.22], [3.41, 7.55, 30.0], [1.7, 9.86, 39.49], [-0.08, 6.52, 39.63], [1.7, 3.48, 39.17], [-0.08, 1.67, 38.71], [-0.08, 8.44, 37.97], [1.7, 5.98, 37.84], [1.7, 2.7, 36.66], [-0.08, 0.83, 36.37], [1.7, 7.91, 36.21], [-0.08, 4.72, 36.05], [1.75, 2.58, 33.94], [-0.04, 9.46, 33.5], [1.64, 6.53, 33.29], [0.1, 4.53, 33.06], [0.4, 1.58, 32.03], [1.85, 8.81, 31.73], [1.69, 5.61, 30.94], [-0.18, 3.86, 30.51], [1.83, 0.9, 29.99], [-0.19, 7.62, 30.0]], "largest_force_eV_per_A": 0.079}, "notes_on_the_results": {"warnings": ["Gd₃Ga₅O₁₂'s bare levels, and so the dipole, are those of its partly filled plane, and may be far from a real surface's. So may the line-up, where the crystals hardly bond.", "The crystals have begun to react or mix, and the values include that. These atoms have lost at least half of their shortest bonds to their own crystal, and are bonded to the other: 1 O of Gd₃Ga₅O₁₂ (from Ga to Nb)."]}, "run_times": ["structure search with the learned potential PET-MAD and D3 (260 atoms): 735 s on 16 vCPUs (AMD EPYC).", "r²SCAN+rVV10 potentials and edges of a bulk crystal in our DFT code (80 atoms): 51 s on 16 vCPUs (Intel Xeon).", "HSE06 band edges of a bulk crystal in our DFT code (80 atoms): 494 s on 60 vCPUs (AMD EPYC).", "r²SCAN+rVV10 relaxation of a slab in our DFT code, 4 runs (200 to 260 atoms): 5,695 to 10,598 s each on 16 vCPUs (Intel Xeon).", "r²SCAN+rVV10 single point of a slab in our DFT code, 2 runs (200 to 260 atoms): 754 to 1,490 s each on 60 vCPUs (AMD EPYC, Intel Xeon).", "r²SCAN+rVV10 relaxation of a slab in our DFT code (60 atoms): 81 s on 16 vCPUs (Intel Xeon).", "r²SCAN+rVV10 single point of a slab in our DFT code (60 atoms): 152 s on 16 vCPUs (Intel Xeon)."]}